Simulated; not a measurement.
{"series": "Adsorption of ammonia and the methylamines on hydroxylated monoclinic HfO₂(-111), with 2.3 terminal OH and 2.3 bridging OH per nm²", "what_changes": "the number of methyl groups", "about": "These values are gathered from the members' own records, and the series may have further members that aren't given here. A pair of members is compared in the methods that have both. The methods disagree on it if two put it in opposite orders, each by more than any stated margin, and it's otherwise too close to tell if one is within that margin. Signs are counted likewise. A percentage is null where the mean size is within the margin. Agreement between methods doesn't show that they're right.", "quantities": [{"quantity": "adsorption energy, in eV", "methods_and_checks": ["Plane-wave PAW DFT, with one adsorbate in a periodic slab's cell. A learned potential proposed the poses, r²SCAN+rVV10 relaxed the best, and the other functionals took its lowest structure, which they relaxed again on metals and left as it was elsewhere, so another form may be lower in them. Each value is for the lowest structure found in which the adsorbate stays whole, counted from the clean slab and the free adsorbate, and is negative for binding. A member that reacted in every start, or in effect in its lowest structure, is missing. Reactions weren't searched for and no barrier was calculated, so a member with no remark on a lower product may be only metastable too. Members can also differ in their cell, as each one's coverage shows, and unlike surfaces in their slab's thickness and in how fully they're ended."], "members": [{"member": "NH3", "note": "0.8 per nm²; N bonded to the surface's Hf at 2.35 Å, hydrogen-bonded; its class is unchecked against measurements", "r²SCAN+rVV10": -1.47, "rev-vdW-DF2": -1.32, "RPBE-D3": -1.26, "HSE06-D3": -1.44, "ωB97M-V": -1.49}, {"member": "MeNH2", "note": "0.8 per nm²; N bonded to the surface's Hf at 2.35 Å, hydrogen-bonded; its class is unchecked against measurements", "r²SCAN+rVV10": -1.59, "rev-vdW-DF2": -1.44, "RPBE-D3": -1.39, "HSE06-D3": -1.59, "ωB97M-V": -1.63}, {"member": "HNMe2", "note": "0.8 per nm²; N bonded to the surface's Hf at 2.43 Å, hydrogen-bonded; its class is unchecked against measurements", "r²SCAN+rVV10": -1.53, "rev-vdW-DF2": -1.35, "RPBE-D3": -1.34, "HSE06-D3": -1.54, "ωB97M-V": -1.59}, {"member": "NMe3", "note": "0.8 per nm²; N bonded to the surface's Hf at 2.50 Å; its class is unchecked against measurements", "r²SCAN+rVV10": -1.42, "rev-vdW-DF2": -1.2, "RPBE-D3": -1.23, "HSE06-D3": -1.43, "ωB97M-V": -1.52}], "agreement": {"margin": 0.05, "all methods": {"on_each_member's_sign": {"agree": 4, "disagree": 0}, "on_each_pair's_order": {"agree": 3, "disagree": 0, "too_close_to_tell": 3}}, "rev-vdW-DF2 against r²SCAN+rVV10": {"on_each_member's_sign": {"agree": 4, "disagree": 0}, "on_each_pair's_order": {"agree": 4, "disagree": 0, "too_close_to_tell": 2}, "mean_difference": 0.175, "mean_absolute_difference_as_percent_of_the_mean_size": 11.6, "mean_absolute_difference_in_changes_between_members_as_percent_of_their_mean_size": 42.1}, "RPBE-D3 against r²SCAN+rVV10": {"on_each_member's_sign": {"agree": 4, "disagree": 0}, "on_each_pair's_order": {"agree": 4, "disagree": 0, "too_close_to_tell": 2}, "mean_difference": 0.198, "mean_absolute_difference_as_percent_of_the_mean_size": 13.1, "mean_absolute_difference_in_changes_between_members_as_percent_of_their_mean_size": 12.3}, "HSE06-D3 against r²SCAN+rVV10": {"on_each_member's_sign": {"agree": 4, "disagree": 0}, "on_each_pair's_order": {"agree": 4, "disagree": 0, "too_close_to_tell": 2}, "mean_difference": 0.0025, "mean_absolute_difference_as_percent_of_the_mean_size": 0.8, "mean_absolute_difference_in_changes_between_members_as_percent_of_their_mean_size": 22.8}, "ωB97M-V against r²SCAN+rVV10": {"on_each_member's_sign": {"agree": 4, "disagree": 0}, "on_each_pair's_order": {"agree": 4, "disagree": 0, "too_close_to_tell": 2}, "mean_difference": -0.055, "mean_absolute_difference_as_percent_of_the_mean_size": 3.7, "mean_absolute_difference_in_changes_between_members_as_percent_of_their_mean_size": 45.6}}}]}